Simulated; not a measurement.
{"formula": "RaCN2", "space_group": "R-3m", "property": "effective masses", "method": {"name": "r²SCAN without spin–orbit coupling or phonons, as the bare bands' conductivity masses, averaged over each edge's carriers at 300 K", "program": "The DFT code and BoltzTraP2 26.3.1", "known_error": "In our tests against HSE06 with spin–orbit coupling, r²SCAN's mean masses were 8% off for the electrons of 12 semiconductors and 13% off for the holes of nine, which were mostly too light."}, "notes": ["A carrier's mass is the harmonic mean over directions.", "The distance to the next band is the least at one k-point, among the states within 0.1 eV of the edge.", "Spin–orbit coupling on its heavy atoms can change the masses markedly.", "Coordinates of k are in the reciprocal axes of the conventional cell.", "The remaining notes are on the crystal's structure and ground state.", "Nearly all the compounds of Ra from which the hull is built are copies of like elements' compounds, so a missing competing phase is likelier than usual.", "The gap in r²SCAN is typically 20 to 30% too narrow, by our tests.", "With spin–orbit coupling a gap in r²SCAN is usually too narrow, so it needn't be nearer the real one than the gap without."], "caution": "The crystal's structure or ground state is in some doubt; see the notes after the results.", "structure": {"cell": {"a": 4.453, "c": 15.469}, "sites": [["Ra", "3a", 0, 0, 0], ["C", "3b", 0, 0, 0.5], ["N", "6c", 0, 0, 0.4203]], "relaxed_in": "r²SCAN", "starting_structure": "a guess, made by putting other elements into another crystal's structure, with its cell estimated from like compounds, by learned potentials and a fit to DFT's volumes"}, "values": {"electron_mass_mₑ": 0.53, "electron_masses_by_direction_mₑ": {"in the ab plane": 0.55, "along c": 0.5}, "electron_density_of_states_mass_mₑ": 0.53, "effective_density_of_conduction_states_at_300_K_per_cm3": 9.5e+18, "conduction_bottom_at": "Γ", "distance_to_the_next_conduction_band_eV": 3.12, "hole_mass_mₑ": 1.4, "hole_masses_by_direction_mₑ": {"in the ab plane": 1.8, "along c": 1.0}, "hole_density_of_states_mass_mₑ": 4.4, "effective_density_of_valence_states_at_300_K_per_cm3": 2.3e+20, "valence_top_at": "zone-boundary point k = (0.5, 0, 0.5)", "distance_to_the_next_valence_band_eV": 0.0}, "ground_state": {"method": "r²SCAN", "program": "dft", "energy_above_hull_meV_per_atom": 13, "magnetic_order": "none"}, "notes_on_the_results": {"notes": ["The remaining notes are on the crystal's structure and ground state.", "The crystal lies 13 meV per atom above another structure of this formula, one built by analogy with a form of SrCN₂, in space group Pnma."]}, "run_times": {"this_property": ["r²SCAN single point with band energies, 6 runs (4 atoms, 100 k-points): from 4 s (bands at 40 k-points) to 16 s (bands at 289 k-points) on 4 vCPUs (Intel Xeon), summing to 67 s.", "BoltzTraP2, band interpolation and Boltzmann transport (4 atoms, 3 bands, 623 irreducible k-points): 35 s on 4 vCPUs (AMD EPYC).", "Together these used 6.8 vCPU-minutes."]}}